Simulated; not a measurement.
{"series": "Adsorption of the methylaluminium chlorides on fluorinated β-Ga₂O₃(010), with 2.9 terminal F and 8.7 bridging F per nm², beyond DFT", "what_changes": "the number of Cl", "about": "These values are gathered from the members' own records, and the series may have further members that aren't given here. A pair of members is compared in the methods that have both. The methods disagree on it if two put it in opposite orders, each by more than any stated margin, and it's otherwise too close to tell if one is within that margin. Signs are counted likewise. A percentage is null where the mean size is within the margin. Agreement between methods doesn't show that they're right.", "quantities": [{"quantity": "adsorption energy, in eV", "methods_and_checks": ["Plane-wave PAW DFT, with one adsorbate in a periodic slab's cell. A learned potential proposed the poses, r²SCAN+rVV10 relaxed the best, and the other functionals took its lowest structure, which they relaxed again on metals and left as it was elsewhere, so another form may be lower in them. Each value is for the lowest structure found in which the adsorbate stays whole, counted from the clean slab and the free adsorbate, and is negative for binding. A member that reacted in every start, or in effect in its lowest structure, is missing. Reactions weren't searched for and no barrier was calculated, so a member with no remark on a lower product may be only metastable too. Members can also differ in their cell, as each one's coverage shows, and unlike surfaces in their slab's thickness and in how fully they're ended. The methods beyond DFT are single points on r²SCAN+rVV10's structures. The RPA takes the whole slab and PBEsol's orbitals, and rSE adds renormalised single excitations. A CCSD(T)-corrected value is RPA+rSE's on the slab, or failing that r²SCAN+rVV10's, plus CCSD(T)'s difference from it on a capped cluster."], "members": [{"member": "AlMe3", "note": "0.7 per nm²; Al bonded to the surface's F at 1.74 Å, with 1 Al–C bond much stretched; counted from a metastable form of the clean slab; counted from the monomer, though its vapour can be largely dimers; the search also met a lower product of a reaction, at -3.66 eV in r²SCAN+rVV10; in r²SCAN+rVV10 its class is unchecked against measurements; its own record has a doubt; in RPA+rSE its class is unchecked against measurements", "RPA+rSE": -1.92, "RPA": -1.78, "rev-vdW-DF2": -1.87, "RPBE-D3": -1.66, "HSE06-D3": -2.04, "ωB97M-V": -2.11}, {"member": "AlMe2Cl", "note": "0.7 per nm²; Al bonded to the surface's F at 1.72 Å; counted from a metastable form of the clean slab; counted from the monomer, though its vapour can be largely dimers; the search also met a lower product of a reaction, at -3.58 eV in r²SCAN+rVV10; in r²SCAN+rVV10 its class is unchecked against measurements; in RPA+rSE its class is unchecked against measurements", "RPA+rSE": -2.17, "RPA": -2.01, "r²SCAN+rVV10": -2.44, "rev-vdW-DF2": -2.03, "RPBE-D3": -1.69, "HSE06-D3": -2.3, "ωB97M-V": -2.34}, {"member": "AlCl3", "note": "0.7 per nm²; Al bonded to the surface's F at 1.74 Å; counted from a metastable form of the clean slab; counted from the monomer, though its vapour can be largely dimers; in r²SCAN+rVV10 its class is unchecked against measurements; in RPA+rSE its class is unchecked against measurements", "RPA+rSE": -2.36, "RPA": -2.21, "r²SCAN+rVV10": -2.55, "rev-vdW-DF2": -2.16, "RPBE-D3": -1.82, "HSE06-D3": -2.47, "ωB97M-V": -2.47}]}]}